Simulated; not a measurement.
{"formula": "NbV3Ru4", "space_group": "P4/mmm", "property": "plasma frequency and Fermi velocity", "method": {"name": "r²SCAN", "program": "The DFT code and BoltzTraP2 26.3.1", "known_error": "In our tests on 28 metals, its plasma frequencies missed the measured ones by 13% in the median and were mostly too high, most of all in the magnets Fe and FeSn, at 1.7 and 2.6 times the measured."}, "notes": ["BoltzTraP2 interpolated the bands from 680 irreducible k-points. The sums over the Fermi surface are at 300 K, without spin–orbit coupling. The plasma frequency is Drude's, unscreened. All electrons are taken to have one mean free path λ, which isn't calculated. Correlations that make electrons heavier are left out.", "These are the figures of the magnetic order that is given, and can change much with that order.", "The remaining notes are on the crystal's structure and ground state.", "r²SCAN can give a metal moments that are too large, or that the real one lacks, and can choose the wrong order."], "caution": "The crystal's structure or ground state is in some doubt; see the notes after the results.", "values": {"plasma_frequency_eV": 3.96, "rms_fermi_velocity_1e5_m_per_s": 3.18, "resistivity_times_mean_free_path_1e-16_ohm_m2": 11.8, "lowest_plasma_frequency_eV": 1.55, "highest_plasma_frequency_eV": 4.72, "resistivity_times_mean_free_path_along_best_axis_1e-16_ohm_m2": 8.51, "resistivity_times_mean_free_path_along_worst_axis_1e-16_ohm_m2": 53.4}, "structure": {"cell": {"a": 2.946, "c": 12.925}, "sites": [["Nb", "1a", 0, 0, 0], ["V", "1b", 0, 0, 0.5], ["V", "2g", 0, 0, 0.2595], ["Ru", "2h", 0.5, 0.5, 0.1554], ["Ru", "2h", 0.5, 0.5, 0.3829]], "relaxed_in": "r²SCAN", "starting_structure": "a guess, made by putting other elements into another crystal's structure, and relaxing or resizing it with learned potentials"}, "ground_state": {"method": "r²SCAN", "program": "dft", "energy_above_hull_meV_per_atom": 21, "magnetic_order": "antiferromagnetic", "kind_of_order_is_decided_in_this_method": false}, "notes_on_the_results": {"notes": ["The plasma frequency is 4.72 eV in the ab plane and 1.55 along c, with a root mean square of 3.96. On their own k-mesh, these sums have 0.83 states per eV and atom at the Fermi level.", "The resistivity times λ is 8.51 × 10⁻¹⁶ Ω m² in the ab plane and 53.4 along c, with a harmonic mean of 11.8.", "The remaining notes are on the crystal's structure and ground state.", "The magnetic order is undecided, since the lowest states are too close to rank with confidence."]}, "run_times": {"this_property": ["r²SCAN single point with band energies, 8 runs (16 atoms, 392 k-points, spin-polarised): from 33 s (bands at 55 k-points) to 85 s (bands at 320 k-points) on 16 vCPUs (AMD EPYC), summing to 8.5 min.", "BoltzTraP2, band interpolation and Boltzmann transport, 4 runs (16 atoms): from 21 s (42 bands, 120 irreducible k-points) to 37 s (42 bands, 680 irreducible k-points) on 4 vCPUs (Intel Xeon), summing to 1.8 min.", "Together these used 2.4 vCPU-hours."]}}